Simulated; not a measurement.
{"formula": "CrRh6Al5", "space_group": "Immm", "property": "Bader charges", "method": {"name": "r²SCAN, with Bader's analysis of the density", "program": "our DFT code", "known_error": "In our tests on over 100 crystals, our DFT code's and VASP's mean charges of an element differed by 0.01 e in the median, and by about 0.3 e at most, in perchlorates, where our DFT code's match a calculation with all the electrons."}, "notes": ["Sites are numbered by element in the order of the structure's list, and are given only where an element's atoms differ by 0.05 e or more.", "A Bader charge is not an oxidation state: in a salt it's usually smaller, and in an alloy it also counts how the atoms share the space.", "Our own script averages the atoms' charges, and gives any maximum of the density on a bond between two like atoms of a non-metal or metalloid to those atoms.", "Electrons between the atoms, as in an electride, count as an atom's unless the density has a maximum there.", "The remaining notes are on the crystal's structure and ground state.", "r²SCAN can give a metal moments that are too large, or that the real one lacks, and can choose the wrong order."], "values": {"mean_charges_e": {"Cr": 0.93, "Rh": -1.86, "Al": 2.05}, "charges_of_unlike_sites_e": {"Al1": 2.04, "Al2": 2.08, "Al3": 2.02}, "mean_basin_volumes_Å3": {"Cr": 9.8, "Rh": 20.7, "Al": 5.2}}, "structure": {"cell": {"a": 4.217, "b": 5.989, "c": 12.663}, "sites": [["Cr", "2a", 0, 0, 0], ["Rh", "4h", 0, 0.244, 0.5], ["Rh", "8l", 0, 0.2528, 0.1683], ["Al", "2d", 0.5, 0, 0.5], ["Al", "4i", 0, 0, 0.3324], ["Al", "4j", 0.5, 0, 0.1633]], "relaxed_in": "r²SCAN", "starting_structure": "a guess, made by putting other elements into another crystal's structure, and relaxing or resizing it with learned potentials"}, "ground_state": {"method": "r²SCAN", "program": "our DFT code", "energy_above_hull_meV_per_atom": 0, "magnetic_order": "antiferromagnetic"}, "run_times": {"this_property": ["Our DFT code, r²SCAN single point with Bader charges (24 atoms, 288 k-points, spin-polarised): 58 s on 16 vCPUs (AMD EPYC)."]}}